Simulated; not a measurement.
{"series": "Adsorption of the dimethylaminosilanes on Si(100)-(2×1), with one NH₂ and one H on each dimer, and every NH₂ on the same side of the row", "what_changes": "the number of amino groups", "about": "These values are gathered from the members' own records, and the series may have further members that aren't given here. A pair of members is compared in the methods that have both. The methods disagree on it if two put it in opposite orders, each by more than any stated margin, and it's otherwise too close to tell if one is within that margin. Signs are counted likewise. A percentage is null where the mean size is within the margin. Agreement between methods doesn't show that they're right.", "quantities": [{"quantity": "adsorption energy, in eV", "methods_and_checks": ["Plane-wave PAW DFT, with one adsorbate in a periodic slab's cell. A learned potential proposed the poses, r²SCAN+rVV10 relaxed the best, and the other functionals took its lowest structure, which they relaxed again on metals and left as it was elsewhere, so another form may be lower in them. Each value is for the lowest structure found in which the adsorbate stays whole, counted from the clean slab and the free adsorbate, and is negative for binding. A member that reacted in every start, or in effect in its lowest structure, is missing. Reactions weren't searched for and no barrier was calculated, so a member with no remark on a lower product may be only metastable too. Members can also differ in their cell, as each one's coverage shows, and unlike surfaces in their slab's thickness and in how fully they're ended."], "members": [{"member": "SiH4", "note": "0.8 per nm²; no bond to the surface; its class is unchecked against measurements", "r²SCAN+rVV10": -0.2, "rev-vdW-DF2": -0.19, "RPBE-D3": -0.18, "HSE06-D3": -0.27, "ωB97M-V": -0.25}, {"member": "SiH3(NMe2)", "note": "0.8 per nm²; no bond to the surface; its class is unchecked against measurements", "r²SCAN+rVV10": -0.39, "rev-vdW-DF2": -0.36, "RPBE-D3": -0.36, "HSE06-D3": -0.47, "ωB97M-V": -0.45}, {"member": "SiH(NMe2)3", "note": "0.8 per nm²; no bond to the surface; its class is unchecked against measurements", "r²SCAN+rVV10": -0.65, "rev-vdW-DF2": -0.57, "RPBE-D3": -0.61, "HSE06-D3": -0.69, "ωB97M-V": -0.74}], "agreement": {"margin": 0.05, "all methods": {"on_each_member's_sign": {"agree": 3, "disagree": 0}, "on_each_pair's_order": {"agree": 3, "disagree": 0}}, "rev-vdW-DF2 against r²SCAN+rVV10": {"on_each_member's_sign": {"agree": 3, "disagree": 0}, "on_each_pair's_order": {"agree": 3, "disagree": 0}, "mean_difference": 0.04, "mean_absolute_difference_as_percent_of_the_mean_size": 9.7, "mean_absolute_difference_in_changes_between_members_as_percent_of_their_mean_size": 15.6}, "RPBE-D3 against r²SCAN+rVV10": {"on_each_member's_sign": {"agree": 3, "disagree": 0}, "on_each_pair's_order": {"agree": 3, "disagree": 0}, "mean_difference": 0.03, "mean_absolute_difference_as_percent_of_the_mean_size": 7.3, "mean_absolute_difference_in_changes_between_members_as_percent_of_their_mean_size": 4.4}, "HSE06-D3 against r²SCAN+rVV10": {"on_each_member's_sign": {"agree": 3, "disagree": 0}, "on_each_pair's_order": {"agree": 3, "disagree": 0}, "mean_difference": -0.0633, "mean_absolute_difference_as_percent_of_the_mean_size": 15.3, "mean_absolute_difference_in_changes_between_members_as_percent_of_their_mean_size": 8.9}, "ωB97M-V against r²SCAN+rVV10": {"on_each_member's_sign": {"agree": 3, "disagree": 0}, "on_each_pair's_order": {"agree": 3, "disagree": 0}, "mean_difference": -0.0667, "mean_absolute_difference_as_percent_of_the_mean_size": 16.1, "mean_absolute_difference_in_changes_between_members_as_percent_of_their_mean_size": 8.9}}}]}